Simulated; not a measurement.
{"material": "P4₂/mnm GeO₂(101) on I4/m Ga₂Te₅(121)", "family": "junctions of semiconductors and insulators", "design": {"substrate": "Ga2Te5", "film": "GeO2", "fit": 1}, "method": "One abrupt interface between two stoichiometric slabs in vacuum, at 0 K, with the film strained to the substrate. Indices are on the axes of each space group's standard setting. Each crystal was relaxed beforehand in r²SCAN+rVV10 in VASP. The learned potential PET-MAD ranked its faces and endings, and with D3 chose the arrangement, and but for magnetic metals and some other magnets set the film's thinning and inner displacements and each slab's far face, which DFT holds as they are. r²SCAN+rVV10 in our DFT code (PAW, 480 eV, dipole correction) relaxed up to 6 Å on each side of the interface, and the same atoms of each slab alone, for up to three pairs of endings. The values are those of the pair with the highest work of separation less the cost of its two cuts, which is the potential's less what the bare slabs gain in DFT. Band edges are those of the unstrained bulk crystals in HSE06, plus any spin–orbit shift from r²SCAN in VASP, lined up by the atoms' potentials in each slab's middle, and followed to the interface along any field there.", "check_against_measurements": {"summary": "The valence offsets were compared with published measurements on 103 pairs, whatever face was measured, and the conduction offsets on 40, many of them derived from measured gaps. They were 0.91 and 0.93 eV off (root mean square). Half of the valence offsets were within 0.38 eV, but 19 missed by over 1 eV, and the worst by 3.9 eV. Sorted afterwards, those with a face that is said to be made neutral by a partly filled plane, or with a warning of a field, did no better than predicting no change, and those with a gap of over 6 eV were about 1.2 eV off. The work and the dipole are unchecked. About a fifth of the library was added after this comparison: most of its magnets, ordered alloys and semimetals, every crystal of over 24 atoms, and those with Pr, Nd or a noble gas.", "properties": {"valence offset": {"bar": "missed, with a mean error in a change of 0.92 eV, against a bar of 0.35 and 1.76 for predicting no change", "least_change_taken_as_resolved": "0.95 eV"}, "conduction offset": {"bar": "missed, with a mean error in a change of 0.70 eV, against a bar of 0.35 and 1.42 for predicting no change", "least_change_taken_as_resolved": "0.95 eV"}}}, "warnings": ["Nothing tests how far the two crystals would react in time, or whether this interface could be grown. Other faces, endings or oxygen contents can give very different values."], "substrate": {"formula": "Ga2Te5", "space_group": "I4/m", "lattice_lengths_A": [8.016, 8.016, 6.861], "face": "(121)", "cells_in_the_ending": 1, "outer_planes_before_relaxing": "Ga, Te at 0.3 Å, Te₃ at 0.8 Å, Te at 1.3 Å", "on_the_relaxed_bare_face": "each element's outermost atom lies at a depth of 0.0 Å for Te and 0.7 Å for Ga", "hse06_gap_eV": 1.5, "r2scan_rvv10_gap_without_spin_orbit_coupling_eV": 1.18, "spin_orbit_coupling_included": true, "bare_ionisation_energy_eV": 5.73, "bare_electron_affinity_eV": 4.24}, "film": {"formula": "GeO2", "space_group": "P4_2/mnm", "lattice_lengths_A": [4.4, 4.4, 2.875], "face": "(101)", "cells_in_the_ending": 1, "outer_planes_before_relaxing": "O₂, Ge₂ at 0.7 Å, O₂ at 1.5 Å, O₂ at 2.4 Å", "on_the_relaxed_bare_face": "each element's outermost atom lies at a depth of 0.0 Å for O and 0.8 Å for Ge", "note": "The lattice lengths are the unstrained crystal's, and the bare levels the strained film's.", "hse06_gap_eV": 3.75, "r2scan_rvv10_gap_without_spin_orbit_coupling_eV": 2.51, "spin_orbit_coupling_included": true, "bare_ionisation_energy_eV": 8.62, "bare_electron_affinity_eV": 4.87}, "fit": "3 cells of GeO₂(101) on 1 of Ga₂Te₅(121), with [1-1-1] along [1-11], in 69.4 Å² and 193 atoms; the film is strained by +3.7% and −3.6% in the plane and +0.3% along its normal", "values": {"valence_offset_eV": -2.29, "conduction_offset_eV": -0.04, "work_of_separation_J_per_m2": 0.66, "shortest_distance_across_A": 1.91, "interface_dipole_eV": 0.59, "alignment": "between types I and II, as the two conduction edges are nearly level"}, "standard_errors": {}, "definitions": {"valence_offset_eV": "The film's valence edge less the substrate's.", "conduction_offset_eV": "The film's conduction edge less the substrate's.", "work_of_separation_J_per_m2": "The energy to part the interface into two relaxed slabs, with the film still strained.", "shortest_distance_across_A": "The shortest distance between an atom of the substrate and one of the film.", "interface_dipole_eV": "How far joining raises the film's levels against the substrate's, from where a common vacuum level puts them."}, "search": ["the learned potential PET-MAD, with D3's dispersion, relaxed 32 placings, and has a work of separation of 0.57 J/m² for this one", "Ga₂Te₅ ends, before relaxing and in one cell of its face, in Ga, Te at 0.3 Å, Te₃ at 0.8 Å, Te at 1.3 Å", "GeO₂ ends, before relaxing and in one cell of its face, in O₂, Ge₂ at 0.7 Å, O₂ at 1.5 Å, O₂ at 2.4 Å"], "other_endings": [], "bonding": "shortest distance across 1.91 Å (O–Ga, the film's atom first); contacts within 1.17 times their covalent radii and 0.7 Å of both atoms' shortest: O–Ga 1.4 per nm² at 1.91 Å, Ge–Te 2.9 per nm² at 2.79–2.80 Å", "structure": {"cell_A": [[6.626, 0.0, 0.0], [1.297, 10.472, 0.0], [0.0, 0.0, 53.76]], "symbols": "Ga Te Te Te Te Te Ga Ga Te Te Te Te Te Ga Ga Te Te Te Te Te Ga Ga Te Te Te Te Te Ga Ga Te Te Te Te Te Ga Ga Te Te Te Te Te Ga Ga Te Te Te Te Te Ga O O Ge Ge O O O O Ge Ge O O O O Ge Ge O O O O Ge Ge O O O O Ge Ge O O O O Ge Ge O O O O Ge Ge O O O O Ge Ge O O O O Ge Ge O O O O Ge Ge O O O O Ge Ge O O O O Ge Ge O O O O Ge Ge O O O O Ge Ge O O O O Ge Ge O O O O Ge Ge O O O O Ge Ge O O O O Ge Ge O O O O Ge Ge O O O O Ge Ge O O O O Ge Ge O O O O Ge Ge O O O O Ge Ge O O O O Ge Ge O O", "substrate_atoms": 49, "positions_from_the_learned_potential_A": [[6.49, 5.46, 7.27], [4.11, 6.01, 6.56], [2.81, 0.03, 6.99], [5.68, 1.81, 7.32], [1.37, 3.42, 7.13], [7.56, 7.82, 7.65], [4.9, 8.17, 7.81], [2.09, 0.23, 9.46], [6.04, 0.56, 9.78], [5.9, 4.99, 10.22], [1.78, 6.8, 10.38], [4.27, 8.41, 10.42], [2.84, 2.4, 10.81], [6.87, 2.73, 11.13], [5.09, 5.2, 12.72], [2.48, 5.51, 13.02], [2.35, 9.96, 13.38], [3.55, 1.2, 13.51], [6.05, 2.92, 13.64], [5.92, 7.36, 14.01], [3.31, 7.67, 14.31], [1.54, 10.14, 15.9], [5.55, 10.45, 16.2], [4.13, 4.42, 16.56], [6.63, 6.14, 16.69], [2.5, 7.85, 16.82], [1.07, 1.82, 17.18], [5.09, 2.13, 17.48], [3.31, 4.6, 19.07], [0.7, 4.91, 19.38], [7.2, 9.36, 19.74], [1.78, 0.6, 19.87], [4.27, 2.32, 20.0], [4.15, 6.76, 20.36], [1.54, 7.07, 20.66], [6.36, 9.49, 22.24], [3.76, 9.83, 22.55], [2.34, 3.89, 22.94], [4.87, 5.54, 23.1], [7.37, 7.27, 23.19], [5.9, 1.2, 23.49], [3.27, 1.57, 23.77], [1.6, 4.13, 25.5], [5.59, 4.44, 25.73], [5.44, 8.98, 26.54], [6.48, 0.17, 26.07], [2.46, 1.78, 26.22], [2.5, 6.22, 26.8], [6.48, 6.57, 27.09], [5.49, 3.41, 47.2], [1.26, 2.24, 47.15], [2.6, 1.46, 46.36], [6.29, 2.16, 46.24], [6.58, 0.51, 45.55], [4.26, 1.73, 45.65], [6.59, 2.77, 44.55], [2.18, 1.25, 44.6], [6.5, 4.58, 43.88], [0.49, 1.02, 43.87], [2.37, 9.81, 43.14], [5.48, 0.76, 43.09], [1.09, 1.65, 42.21], [5.98, 3.77, 42.22], [0.99, 3.46, 41.46], [4.31, 3.46, 41.46], [4.9, 1.79, 40.72], [1.3, 10.15, 40.71], [4.9, 4.09, 39.79], [0.53, 2.71, 39.81], [2.19, 2.42, 39.05], [5.5, 2.42, 39.05], [6.09, 0.75, 38.31], [3.84, 2.13, 38.29], [6.1, 3.05, 37.38], [1.73, 1.67, 37.39], [6.02, 4.86, 36.64], [6.69, 1.37, 36.64], [1.96, 10.17, 35.89], [5.03, 1.08, 35.88], [0.66, 2.0, 34.97], [5.56, 4.11, 34.98], [0.59, 3.82, 34.22], [1.26, 0.33, 34.22], [4.48, 2.13, 33.49], [7.5, 10.47, 33.47], [1.81, 0.95, 32.53], [6.71, 3.05, 32.58], [1.7, 2.73, 31.79], [5.04, 2.78, 31.85], [5.63, 1.01, 31.17], [2.05, 9.45, 31.11], [5.61, 3.34, 30.19], [1.24, 1.98, 30.05], [3.11, 1.81, 29.42], [6.2, 1.35, 29.51], [1.55, 10.39, 28.64], [4.67, 1.45, 28.59], [4.15, 10.4, 47.2], [6.54, 9.22, 47.15], [1.25, 8.45, 46.36], [4.94, 9.14, 46.24], [5.23, 7.49, 45.55], [2.92, 8.71, 45.65], [5.24, 9.75, 44.55], [7.46, 8.23, 44.6], [3.86, 1.09, 43.88], [5.78, 8.0, 43.87], [6.36, 6.32, 43.14], [4.13, 7.75, 43.09], [6.38, 8.63, 42.21], [3.34, 0.28, 42.22], [6.27, 10.44, 41.46], [2.96, 10.44, 41.46], [3.56, 8.77, 40.72], [5.29, 6.66, 40.71], [2.26, 0.6, 39.79], [5.81, 9.69, 39.81], [7.47, 9.4, 39.05], [4.15, 9.4, 39.05], [4.75, 7.73, 38.31], [2.49, 9.11, 38.29], [4.75, 10.03, 37.38], [7.01, 8.65, 37.39], [3.38, 1.37, 36.64], [5.35, 8.35, 36.64], [5.94, 6.68, 35.89], [3.69, 8.06, 35.88], [5.94, 8.98, 34.97], [2.92, 0.62, 34.98], [4.57, 0.33, 34.22], [6.54, 7.31, 34.22], [3.14, 9.12, 33.46], [4.86, 7.01, 33.44], [7.1, 7.92, 32.54], [5.37, 10.02, 32.57], [7.0, 9.66, 31.85], [3.74, 9.76, 31.78], [4.3, 8.07, 31.03], [6.01, 5.95, 31.14], [4.31, 10.38, 30.05], [6.56, 8.94, 30.08], [1.71, 8.72, 29.5], [4.84, 8.55, 29.3], [5.47, 6.79, 28.68], [3.16, 8.34, 28.57], [1.51, 6.9, 47.2], [3.9, 5.73, 47.15], [5.24, 4.96, 46.36], [2.3, 5.65, 46.24], [2.59, 4.0, 45.55], [6.9, 5.22, 45.65], [2.6, 6.26, 44.55], [4.82, 4.74, 44.6], [2.52, 8.07, 43.88], [3.13, 4.51, 43.87], [3.72, 2.83, 43.14], [1.49, 4.26, 43.09], [3.74, 5.14, 42.21], [2.0, 7.26, 42.22], [3.63, 6.95, 41.46], [6.95, 6.95, 41.46], [0.92, 5.28, 40.72], [2.65, 3.17, 40.71], [7.54, 7.58, 39.79], [3.17, 6.2, 39.81], [4.83, 5.91, 39.05], [1.51, 5.91, 39.05], [2.11, 4.24, 38.31], [6.48, 5.62, 38.29], [2.11, 6.54, 37.38], [4.37, 5.16, 37.39], [2.03, 8.35, 36.64], [2.71, 4.86, 36.64], [3.3, 3.19, 35.89], [1.05, 4.57, 35.88], [3.3, 5.49, 34.97], [1.57, 7.6, 34.98], [3.23, 7.31, 34.22], [3.9, 3.82, 34.22], [7.14, 5.63, 33.48], [2.22, 3.51, 33.44], [4.45, 4.44, 32.56], [2.72, 6.56, 32.55], [4.34, 6.26, 31.8], [1.09, 6.23, 31.79], [1.61, 4.54, 31.03], [3.37, 2.44, 31.12], [1.61, 6.85, 30.09], [3.88, 5.44, 30.14], [5.62, 5.09, 29.6], [2.18, 5.0, 29.3], [2.89, 3.45, 28.65], [7.02, 4.8, 28.54]], "relaxed_positions_A": [[6.49, 5.46, 7.27], [4.11, 6.01, 6.56], [2.81, 0.03, 6.99], [5.68, 1.81, 7.32], [1.37, 3.42, 7.13], [7.56, 7.82, 7.65], [4.9, 8.17, 7.81], [2.09, 0.23, 9.46], [6.04, 0.56, 9.78], [5.9, 4.99, 10.22], [1.78, 6.8, 10.38], [4.27, 8.41, 10.42], [2.84, 2.4, 10.81], [6.87, 2.73, 11.13], [5.09, 5.2, 12.72], [2.48, 5.51, 13.02], [2.35, 9.96, 13.38], [3.55, 1.2, 13.51], [6.05, 2.92, 13.64], [5.92, 7.36, 14.01], [3.31, 7.67, 14.31], [1.54, 10.14, 15.9], [5.55, 10.45, 16.2], [4.13, 4.42, 16.56], [6.63, 6.14, 16.69], [2.5, 7.85, 16.82], [1.07, 1.82, 17.18], [5.09, 2.13, 17.48], [3.31, 4.6, 19.07], [0.7, 4.91, 19.38], [7.2, 9.36, 19.74], [1.78, 0.6, 19.87], [4.27, 2.32, 20.0], [4.15, 6.76, 20.36], [1.54, 7.07, 20.66], [6.37, 9.5, 22.24], [3.78, 9.83, 22.56], [2.36, 3.86, 22.96], [4.88, 5.55, 23.09], [7.36, 7.27, 23.19], [5.93, 1.22, 23.49], [3.29, 1.54, 23.8], [1.59, 4.11, 25.51], [5.58, 4.44, 25.74], [5.45, 8.99, 26.54], [6.51, 0.21, 26.09], [2.45, 1.75, 26.27], [2.51, 6.22, 26.77], [6.48, 6.59, 27.03], [5.49, 3.43, 47.16], [1.26, 2.25, 47.11], [2.6, 1.48, 46.32], [6.29, 2.17, 46.2], [6.57, 0.52, 45.52], [4.26, 1.74, 45.61], [6.59, 2.78, 44.52], [2.18, 1.26, 44.56], [6.5, 4.59, 43.85], [0.49, 1.03, 43.83], [2.37, 9.82, 43.1], [5.47, 0.78, 43.05], [1.09, 1.66, 42.17], [5.98, 3.78, 42.19], [0.99, 3.47, 41.43], [4.3, 3.47, 41.43], [4.9, 1.8, 40.68], [1.3, 10.17, 40.67], [4.9, 4.1, 39.75], [0.53, 2.72, 39.77], [2.18, 2.43, 39.01], [5.5, 2.43, 39.01], [6.09, 0.76, 38.27], [3.84, 2.14, 38.26], [6.09, 3.06, 37.34], [1.72, 1.68, 37.36], [6.02, 4.88, 36.6], [6.69, 1.38, 36.6], [1.96, 10.18, 35.86], [5.03, 1.1, 35.84], [0.66, 2.02, 34.93], [5.56, 4.12, 34.94], [0.59, 3.83, 34.19], [1.26, 0.34, 34.19], [4.48, 2.14, 33.47], [7.5, 10.47, 33.45], [1.81, 0.96, 32.5], [6.71, 3.05, 32.55], [1.7, 2.75, 31.75], [5.04, 2.78, 31.81], [5.64, 1.01, 31.14], [2.05, 9.45, 31.09], [5.62, 3.34, 30.17], [1.24, 1.99, 30.01], [3.1, 1.81, 29.38], [6.2, 1.37, 29.48], [1.56, 10.4, 28.62], [4.67, 1.45, 28.57], [4.15, 10.41, 47.16], [6.54, 9.23, 47.11], [1.25, 8.46, 46.32], [4.94, 9.15, 46.2], [5.23, 7.5, 45.52], [2.92, 8.72, 45.61], [5.24, 9.76, 44.52], [7.46, 8.24, 44.56], [3.86, 1.1, 43.85], [5.77, 8.01, 43.83], [6.36, 6.33, 43.1], [4.13, 7.76, 43.05], [6.37, 8.64, 42.17], [3.34, 0.29, 42.19], [6.27, 10.46, 41.43], [2.96, 10.45, 41.43], [3.56, 8.78, 40.68], [5.29, 6.68, 40.67], [2.26, 0.61, 39.75], [5.81, 9.7, 39.77], [7.47, 9.41, 39.01], [4.15, 9.41, 39.01], [4.75, 7.74, 38.27], [2.49, 9.12, 38.26], [4.75, 10.04, 37.34], [7.01, 8.66, 37.36], [3.38, 1.39, 36.6], [5.35, 8.36, 36.6], [5.94, 6.69, 35.86], [3.69, 8.08, 35.84], [5.94, 9.0, 34.93], [2.92, 0.63, 34.94], [4.57, 0.34, 34.19], [6.54, 7.32, 34.19], [3.15, 9.13, 33.44], [4.86, 7.02, 33.42], [7.1, 7.93, 32.51], [5.36, 10.03, 32.54], [6.99, 9.67, 31.81], [3.74, 9.78, 31.74], [4.31, 8.07, 30.99], [6.02, 5.95, 31.11], [4.3, 10.39, 30.02], [6.56, 8.95, 30.06], [1.71, 8.72, 29.47], [4.85, 8.56, 29.25], [5.5, 6.79, 28.65], [3.15, 8.34, 28.55], [1.51, 6.92, 47.16], [3.9, 5.74, 47.11], [5.24, 4.97, 46.32], [2.3, 5.66, 46.2], [2.59, 4.01, 45.52], [6.9, 5.23, 45.61], [2.6, 6.27, 44.52], [4.82, 4.75, 44.56], [2.52, 8.08, 43.85], [3.13, 4.52, 43.83], [3.72, 2.84, 43.1], [1.49, 4.27, 43.05], [3.73, 5.15, 42.17], [2.0, 7.27, 42.19], [3.63, 6.97, 41.43], [6.95, 6.96, 41.43], [0.91, 5.29, 40.68], [2.65, 3.18, 40.67], [7.54, 7.59, 39.75], [3.17, 6.21, 39.77], [4.83, 5.92, 39.01], [1.51, 5.92, 39.01], [2.11, 4.25, 38.27], [6.48, 5.63, 38.26], [2.11, 6.55, 37.34], [4.36, 5.17, 37.36], [2.03, 8.37, 36.6], [2.7, 4.87, 36.6], [3.3, 3.2, 35.86], [1.05, 4.59, 35.84], [3.3, 5.51, 34.93], [1.57, 7.61, 34.94], [3.23, 7.32, 34.19], [3.9, 3.83, 34.19], [7.15, 5.64, 33.45], [2.22, 3.52, 33.42], [4.44, 4.45, 32.52], [2.72, 6.57, 32.53], [4.34, 6.27, 31.76], [1.09, 6.24, 31.75], [1.63, 4.54, 31.01], [3.37, 2.43, 31.08], [1.61, 6.86, 30.07], [3.88, 5.45, 30.12], [5.62, 5.1, 29.56], [2.18, 5.01, 29.26], [2.91, 3.47, 28.64], [7.05, 4.81, 28.54]], "largest_force_eV_per_A": 0.168}, "run_times": ["structure search with the learned potential PET-MAD and D3 (193 atoms): 840 s on 16 vCPUs (AMD EPYC).", "r²SCAN+rVV10 potentials and edges of a bulk crystal in our DFT code, 2 runs (6 to 7 atoms): 4 to 7 s each on 16 vCPUs (AMD EPYC, Intel Xeon).", "HSE06 band edges of a bulk crystal in our DFT code, 2 runs (6 to 7 atoms): 5 to 8 s each on 16 vCPUs (AMD EPYC).", "r²SCAN+rVV10 relaxation of a slab in our DFT code, 3 runs (49 to 193 atoms): 62 to 1,985 s each on 16 vCPUs (AMD EPYC).", "r²SCAN+rVV10 single point of a slab in our DFT code, 3 runs (49 to 193 atoms): 30 to 239 s each on 16 vCPUs (AMD EPYC)."]}